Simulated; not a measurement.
{"formula": "BiRhO3", "space_group": "Cmcm", "property": "Bader charges", "method": {"name": "r²SCAN, with Bader's analysis of the density", "program": "our DFT code", "known_error": "In our tests on over 100 crystals, our DFT code's and VASP's mean charges of an element differed by 0.01 e in the median, and by about 0.3 e at most, in perchlorates, where our DFT code's match a calculation with all the electrons."}, "notes": ["A Bader charge is not an oxidation state: in a salt it's usually smaller, and in an alloy it also counts how the atoms share the space.", "Our own script averages the atoms' charges, and gives any maximum of the density on a bond between two like atoms of a non-metal or metalloid to those atoms.", "The values leave out spin–orbit coupling."], "caution": "The crystal's structure or ground state is in some doubt; see the notes after the results.", "structure": {"cell": {"a": 3.274, "b": 9.931, "c": 7.494}, "sites": [["Bi", "4c", 0, 0.2615, 0.25], ["Rh", "4a", 0, 0, 0], ["O", "4c", 0, 0.9196, 0.25], ["O", "8f", 0, 0.3715, 0.5292]], "relaxed_in": "r²SCAN", "starting_structure": "a guess, made by putting other elements into another crystal's structure, and relaxing or resizing it with learned potentials"}, "values": {"mean_charges_e": {"Bi": 1.92, "Rh": 1.32, "O": -1.08}, "mean_basin_volumes_Å3": {"Bi": 16.0, "Rh": 12.1, "O": 10.9}}, "ground_state": {"method": "r²SCAN", "program": "our DFT code", "energy_above_hull_meV_per_atom": 1, "magnetic_order": "none"}, "notes_on_the_results": {"notes": ["The remaining notes are on the crystal's structure and ground state.", "In our tests on compounds of Rh, Ir, Pd, Pt or Au with oxygen or a halogen, so narrow a gap in r²SCAN was typically 45 to 65% narrower than HSE06's, which may itself be too wide."]}, "run_times": {"this_property": ["Our DFT code, r²SCAN single point with Bader charges (10 atoms, 324 k-points): 22 s on 4 vCPUs (AMD EPYC)."]}}